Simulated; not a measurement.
{"property": "migration barrier, by several methods", "host": "GaSb", "host_structure": "zinc-blende", "defect": "interstitial Hf", "charge": 1, "unpaired_electrons": 3, "definition": "The highest point of the lowest path that was found on which the guest can travel without end in at least one direction, counted from the defect's lowest form (a form is a relaxed local minimum), at a fixed charge and spin. As for diffusion in equilibrium, the path needn't pass through that form, though a guest that starts there has to get out of it first. The guest may take a host atom's site while that atom stays beside it (within 3.3 Å for the lowest form, unless the path has a lower one, and about 4.7 Å on the way, or 0.3 Å more in the larger cell). It leaves out the energy to form the defect, and any trapping at others. That path is r²SCAN's, for travel in all three dimensions. A rough first look in r²SCAN tried the charges +2, +1 and 0, and set aside 0, for which it had no lowest form that held its carriers. This one was taken as the lowest of the rest over part of the gap. It needn't be the stable one at a given Fermi level.", "in_every_method": "The structures are r²SCAN's, in fixed supercells on the host's r²SCAN lattice, and the other methods' values are at those. A method shares the doubts of those that it builds on. There is no zero-point, thermal or spin–orbit term, and the two functionals have no added dispersion term. The number of unpaired electrons is held. A charged cell has a uniform background, and no correction, which would nearly cancel in a barrier.", "check_against_measurements": "The measured barriers were of guests and vacancies, mostly in silicon, all under 2.1 eV, and none of a halogen. RPA+ and CCSD(T) came no nearer than r²SCAN. The search can miss a lower form or path, which no later method would mend, and a measured barrier can include trapping or be along a harder direction.", "methods": [{"method": "r²SCAN", "program": "dft", "how": "Plane-wave PAW DFT, on the host's r²SCAN lattice, with the supercell fixed and all atoms free. Forms were relaxed from many starts and joined by climbing-image elastic bands, in r²SCAN at 420 eV, in 64 sites with 2×2×2 k-points. The search then went on from its low forms and hops in 128 sites with one mean-value k-point. In all it took 134 relaxations and 58 bands in r²SCAN. r²SCAN's barrier is from single points on the deciding structures, at 520 eV with 2×2×2 k-points. Those runs were made earlier, and aren't among the times below.", "known_error": "It missed 20 measured barriers in covalent semiconductors by 0.11 eV on average (at worst 0.75 too low).", "doubts": ["Some of these results are doubtful; see the notes after them."], "barrier_eV": 1.57, "notes_on_the_results": {"doubts": ["If the spin changes on the way, to 1 unpaired electrons, the barrier in r²SCAN could be as low as 1.19 eV. The crossing between the spins wasn't calculated."]}}, {"method": "HSE06", "program": "dft", "how": "r²SCAN's value, plus the change from r²SCAN to HSE06 in self-consistent single points, in 64 sites at 520 eV with 2×2×2 k-points.", "known_error": "It missed 20 measured barriers in covalent semiconductors by 0.14 eV on average (at worst 0.76 too low).", "barrier_eV": 1.68}, {"method": "RPA+ on r²SCAN's orbitals", "program": "dft", "how": "r²SCAN's value, plus the change from r²SCAN to exact exchange with random-phase correlation and a local short-range correction, evaluated once on r²SCAN's orbitals. That is for the whole cell of 64 sites at 500 eV, without the cores' correlation, at the one k-point (½, ½, 0).", "known_error": "It missed 19 measured barriers in covalent semiconductors by 0.11 eV on average (at worst 0.78 too low). Another k-point moved its change by up to 0.24 eV in a test with a small gap, and by 0.03 or less in four others.", "barrier_eV": 1.62, "each_run_with_its_scf": ["71.2 minutes on 60 vCPUs, with 40 GiB", "83.9 minutes on 60 vCPUs, with 40 GiB"]}, {"method": "RPA+ on HSE06's orbitals", "program": "dft", "how": "HSE06's value, plus the change from HSE06 to exact exchange with random-phase correlation and a local short-range correction, evaluated once on HSE06's orbitals. That is for the whole cell of 64 sites at 500 eV, without the cores' correlation, at the one k-point (½, ½, 0).", "known_error": "It missed 20 measured barriers in covalent semiconductors by 0.11 eV on average (at worst 0.77 too low). Other k-points moved its change by up to 0.05 eV in five hops in Si and Ge.", "barrier_eV": 1.61, "each_run_with_its_scf": ["96.8 minutes on 60 vCPUs, with 57 GiB", "106.7 minutes on 60 vCPUs, with 57 GiB"]}, {"method": "CCSD(T) embedded in RPA+", "program": "dft", "how": "The value in RPA+ on HSE06's orbitals, plus the change when coupled cluster with singles, doubles and perturbative triples replaces it for a region around the defect, in the same cell and at the same k-point. It keeps about 8 to 11 virtual natural orbitals for each occupied one, with an MP2 correction for more. The rest of the crystal stays in RPA+.", "known_error": "It missed 20 measured barriers in covalent semiconductors by 0.11 eV on average (at worst 0.73 too low). A larger region or more virtual orbitals moved it by up to 0.03 eV in five simple closed-shell hops.", "why_null": "It wasn't run, since a region of whole shells, with all the nearest neighbours of the atoms that change, would have over about 33 occupied orbitals, the limit that was set for these machines' memory.", "barrier_eV": null}], "structures": {"about": "r²SCAN's places in the smaller cell, in Å, of the atoms near the change, at the minimum and then at the saddle, where like atoms are paired by nearness. The saddle needn't lie beside the minimum, so the arrows needn't show a single hop, and an atom's periodic image may be nearer to the guest than the place that is shown.", "unit_cell_ang": [[6.132, 0.0, 0.0], [0.0, 6.132, 0.0], [0.0, 0.0, 6.132]], "supercell_ang": [[0.0, 0.0, 12.265], [12.265, 0.0, 0.0], [0.0, 12.265, 0.0]], "atoms": ["Hf 0.00 0.00 0.00 → -0.77 0.77 -0.77", "Ga -1.58 -1.59 -1.60 → -1.59 -1.69 -1.58", "Ga -1.58 1.60 1.60 → -1.59 1.59 1.70", "Ga 1.61 1.60 -1.59 → 1.70 1.60 -1.59", "Ga 1.60 -1.59 1.60 → 1.51 -1.50 1.50", "Sb -3.12 0.00 0.00 → -3.33 -0.04 0.04", "Sb 0.01 3.13 -0.01 → 0.06 3.33 0.04", "Sb 0.01 0.01 -3.13 → 0.06 -0.03 -3.33", "Sb 0.01 -3.13 0.01 → 0.01 -3.09 0.00", "Sb 0.01 0.00 3.13 → 0.01 0.00 3.10", "Sb 3.14 0.00 0.00 → 3.11 0.00 0.00"]}, "run_times": ["r²SCAN single point, in the DFT code, 2 runs (65 atoms): 125 to 136 s each on 16 vCPUs (Intel Xeon).", "HSE06 single point, in the DFT code, 2 runs (65 atoms): 644 to 752 s each on 16 vCPUs (AMD EPYC).", "RPA+ single point on r²SCAN's orbitals, in the DFT code, 2 runs (65 atoms): 4,270 to 5,034 s each on 60 vCPUs (Intel Xeon).", "RPA+ single point on HSE06's orbitals, in the DFT code, 2 runs (65 atoms): 5,813 to 6,402 s each on 60 vCPUs (Intel Xeon)."]}